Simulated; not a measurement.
{"series": "Diffusion of Mo in place of Al, with one Al vacancy, along grain boundaries of Al3Sc (L12)", "what_changes": "the boundary", "about": "These values are gathered from the members' own records, and the series may have further members that aren't given here. A pair of members is compared in the methods that have both. The methods disagree on it if two put it in opposite orders, each by more than any stated margin, and it's otherwise too close to tell if one is within that margin. Signs are counted likewise. A percentage is null where the mean size is within the margin. Agreement between methods doesn't show that they're right.", "quantities": [{"quantity": "migration barrier in the easiest direction, in eV", "methods_and_checks": ["r²SCAN forms and saddles in the DFT code, from a learned potential's search, with the other methods as single points on those structures, scaled to their own lattices. They're at 0 K, with one defect in a small periodic cell. Each migration barrier counts from the lowest state in its own cell, so a boundary that binds the mover can have a higher one than the crystal and still carry more. A migration barrier leaves out the cost of forming the defect. Antisites weren't sought beside a guest, while one of the host's own defects stands for any small group that was found with that atom less or more. Too few measurements could be compared to pass or fail our migration barriers in conducting compounds. The mean error of r²SCAN was 1.56 eV for 3 loosely measured activation energies of guests in films of TiN (205% of their size, with all of ours too high). Such measurements disagree widely, and a film may have open gaps between its grains."], "members": [{"member": "Σ5 (210)[001] symmetric tilt boundary", "r²SCAN": 1.5, "PBEsol": 1.12, "RPBE": 1.23}, {"member": "Σ3 (112)[1-10] symmetric tilt boundary", "r²SCAN": 2.65, "PBEsol": 2.43, "RPBE": 2.34}, {"member": "Σ5 (310)[001] symmetric tilt boundary", "r²SCAN": 2.87, "PBEsol": 2.72, "RPBE": 2.6}], "agreement": {"margin": 0.05, "all methods": {"on_each_member's_sign": {"agree": 3, "disagree": 0}, "on_each_pair's_order": {"agree": 3, "disagree": 0}}, "PBEsol against r²SCAN": {"on_each_member's_sign": {"agree": 3, "disagree": 0}, "on_each_pair's_order": {"agree": 3, "disagree": 0}, "mean_difference": -0.25, "mean_absolute_difference_as_percent_of_the_mean_size": 10.7, "mean_absolute_difference_in_changes_between_members_as_percent_of_their_mean_size": 16.8}, "RPBE against r²SCAN": {"on_each_member's_sign": {"agree": 3, "disagree": 0}, "on_each_pair's_order": {"agree": 3, "disagree": 0}, "mean_difference": -0.283, "mean_absolute_difference_as_percent_of_the_mean_size": 12.1, "mean_absolute_difference_in_changes_between_members_as_percent_of_their_mean_size": 2.9}}}, {"quantity": "segregation energy of the lowest state, in eV (negative where it's bound)", "methods_and_checks": ["r²SCAN forms and saddles in the DFT code, from a learned potential's search, with the other methods as single points on those structures, scaled to their own lattices. They're at 0 K, with one defect in a small periodic cell. Each migration barrier counts from the lowest state in its own cell, so a boundary that binds the mover can have a higher one than the crystal and still carry more. A migration barrier leaves out the cost of forming the defect. Antisites weren't sought beside a guest, while one of the host's own defects stands for any small group that was found with that atom less or more. Too few measurements could be compared to pass or fail our migration barriers in conducting compounds. The mean error of r²SCAN was 1.56 eV for 3 loosely measured activation energies of guests in films of TiN (205% of their size, with all of ours too high). Such measurements disagree widely, and a film may have open gaps between its grains. "], "members": [{"member": "Σ5 (210)[001] symmetric tilt boundary", "r²SCAN": -1.35, "PBEsol": -1.28, "RPBE": -1.17}, {"member": "Σ3 (112)[1-10] symmetric tilt boundary", "r²SCAN": -1.43, "PBEsol": -1.18, "RPBE": -1.06}, {"member": "Σ5 (310)[001] symmetric tilt boundary", "r²SCAN": -2.63, "PBEsol": -2.52, "RPBE": -2.29}], "agreement": {"margin": 0.05, "all methods": {"on_each_member's_sign": {"agree": 3, "disagree": 0}, "on_each_pair's_order": {"agree": 2, "disagree": 1}}, "PBEsol against r²SCAN": {"on_each_member's_sign": {"agree": 3, "disagree": 0}, "on_each_pair's_order": {"agree": 2, "disagree": 1}, "mean_difference": 0.143, "mean_absolute_difference_as_percent_of_the_mean_size": 7.9, "mean_absolute_difference_in_changes_between_members_as_percent_of_their_mean_size": 14.1}, "RPBE against r²SCAN": {"on_each_member's_sign": {"agree": 3, "disagree": 0}, "on_each_pair's_order": {"agree": 2, "disagree": 1}, "mean_difference": 0.297, "mean_absolute_difference_as_percent_of_the_mean_size": 16.5, "mean_absolute_difference_in_changes_between_members_as_percent_of_their_mean_size": 14.8}}}, {"quantity": "migration barrier in the easiest direction less the perfect crystal's, in eV", "methods_and_checks": ["r²SCAN forms and saddles in the DFT code, from a learned potential's search, with the other methods as single points on those structures, scaled to their own lattices. They're at 0 K, with one defect in a small periodic cell. Each migration barrier counts from the lowest state in its own cell, so a boundary that binds the mover can have a higher one than the crystal and still carry more. A migration barrier leaves out the cost of forming the defect. Antisites weren't sought beside a guest, while one of the host's own defects stands for any small group that was found with that atom less or more. Too few measurements could be compared to pass or fail our migration barriers in conducting compounds. The mean error of r²SCAN was 1.56 eV for 3 loosely measured activation energies of guests in films of TiN (205% of their size, with all of ours too high). Such measurements disagree widely, and a film may have open gaps between its grains."], "members": [{"member": "Σ5 (210)[001] symmetric tilt boundary", "r²SCAN": -0.54, "PBEsol": -0.84, "RPBE": -0.68}, {"member": "Σ3 (112)[1-10] symmetric tilt boundary", "r²SCAN": 0.61, "PBEsol": 0.47, "RPBE": 0.43}, {"member": "Σ5 (310)[001] symmetric tilt boundary", "r²SCAN": 0.83, "PBEsol": 0.76, "RPBE": 0.69}], "agreement": {"margin": 0.05, "all methods": {"on_each_member's_sign": {"agree": 3, "disagree": 0}, "on_each_pair's_order": {"agree": 3, "disagree": 0}}, "PBEsol against r²SCAN": {"on_each_member's_sign": {"agree": 3, "disagree": 0}, "on_each_pair's_order": {"agree": 3, "disagree": 0}, "mean_difference": -0.17, "mean_absolute_difference_as_percent_of_the_mean_size": 25.8, "mean_absolute_difference_in_changes_between_members_as_percent_of_their_mean_size": 16.8}, "RPBE against r²SCAN": {"on_each_member's_sign": {"agree": 3, "disagree": 0}, "on_each_pair's_order": {"agree": 3, "disagree": 0}, "mean_difference": -0.153, "mean_absolute_difference_as_percent_of_the_mean_size": 23.2, "mean_absolute_difference_in_changes_between_members_as_percent_of_their_mean_size": 2.9}}}, {"quantity": "activation energy of that mover's dilute flux in the easiest direction less the perfect crystal's, in eV (with the segregation energy counted)", "methods_and_checks": ["r²SCAN forms and saddles in the DFT code, from a learned potential's search, with the other methods as single points on those structures, scaled to their own lattices. They're at 0 K, with one defect in a small periodic cell. Each migration barrier counts from the lowest state in its own cell, so a boundary that binds the mover can have a higher one than the crystal and still carry more. A migration barrier leaves out the cost of forming the defect. Antisites weren't sought beside a guest, while one of the host's own defects stands for any small group that was found with that atom less or more. Too few measurements could be compared to pass or fail our migration barriers in conducting compounds. The mean error of r²SCAN was 1.56 eV for 3 loosely measured activation energies of guests in films of TiN (205% of their size, with all of ours too high). Such measurements disagree widely, and a film may have open gaps between its grains. "], "members": [{"member": "Σ5 (210)[001] symmetric tilt boundary", "r²SCAN": -1.89, "PBEsol": -2.12, "RPBE": -1.85}, {"member": "Σ3 (112)[1-10] symmetric tilt boundary", "r²SCAN": -0.82, "PBEsol": -0.71, "RPBE": -0.63}, {"member": "Σ5 (310)[001] symmetric tilt boundary", "r²SCAN": -1.8, "PBEsol": -1.76, "RPBE": -1.6}], "agreement": {"margin": 0.05, "all methods": {"on_each_member's_sign": {"agree": 3, "disagree": 0}, "on_each_pair's_order": {"agree": 3, "disagree": 0}}, "PBEsol against r²SCAN": {"on_each_member's_sign": {"agree": 3, "disagree": 0}, "on_each_pair's_order": {"agree": 3, "disagree": 0}, "mean_difference": -0.0267, "mean_absolute_difference_as_percent_of_the_mean_size": 8.4, "mean_absolute_difference_in_changes_between_members_as_percent_of_their_mean_size": 31.8}, "RPBE against r²SCAN": {"on_each_member's_sign": {"agree": 3, "disagree": 0}, "on_each_pair's_order": {"agree": 3, "disagree": 0}, "mean_difference": 0.143, "mean_absolute_difference_as_percent_of_the_mean_size": 9.5, "mean_absolute_difference_in_changes_between_members_as_percent_of_their_mean_size": 15.0}}}]}